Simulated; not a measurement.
{"formula": "Gd2Pd6Si", "space_group": "R-3m", "property": "orbital make-up of the electronic states", "method": {"name": "r²SCAN, with Löwdin's projections of the states", "program": "our DFT code", "known_error": "In our tests on 61 crystals, our DFT code and VASP agreed within 0.05 eV on a centre and 1 point on a share nine times in ten, but another choice of orbitals often changes a share by 10 to 60% of itself, and typically moves a centre by 0.1 eV, or by 0.3 for an early metal's d and 0.7 for a metal's p."}, "notes": ["Our DFT code projects the states on free atoms' orbitals, made orthogonal by Löwdin's method, and our own script averages over energy, so counts and shares are approximate.", "A shell's centre is the mean energy of the middle 80% of its filled states, over all its element's atoms, and its marks are the means around their 10% and 90% points. Its count includes its share of the bonds, so a formally empty shell has one too.", "r²SCAN puts Gd's filled 4f states about 3 eV too high, and its empty ones too low.", "Energies are from the Fermi level, and states are counted down to −12 eV, or −17 for Gd 5d and Si 3p. A shell may have gaps between its marks, so its centre is a mean and needn't be a level. Weight in a distant band can pull a mark far out, and the centre too.", "Densities of states are of both spins, and are converged to about 5%, except beside narrow peaks and in dips. Those at the Fermi level are averaged over about 0.1 eV, so beside a steep edge they take in its tail.", "The rest of the states lies in shells that aren't named, such as most elements' outer s, or in no orbital, as between the atoms. Most metals' empty p shells aren't projected on, so their neighbours' counts and shares take in part of that weight.", "The d shell of Gd is wide enough to take in part of the neighbours' states, so its weight in the filled states and at the Fermi level can be too high.", "These states are calculated without spin–orbit coupling, which would split Gd 4f.", "The remaining notes are on the crystal's structure and ground state.", "r²SCAN can choose the wrong magnetic order in a metal."], "caution": "The crystal's structure or ground state is in some doubt; see the notes after the results.", "values": {"filled_shells": {"Gd 5d": {"electrons_per_atom": 1.9, "centre_eV": -3.24, "lower_mark_eV": -5.5, "upper_mark_eV": -0.6}, "Gd 4f": {"electrons_per_atom": 7.1, "centre_eV": -5.64, "lower_mark_eV": -5.7, "upper_mark_eV": -5.5}, "Pd 4d": {"electrons_per_atom": 9.3, "centre_eV": -3.53, "lower_mark_eV": -5.1, "upper_mark_eV": -2.0}, "Si 3p": {"electrons_per_atom": 2.8, "centre_eV": -4.27, "lower_mark_eV": -6.2, "upper_mark_eV": -0.9}}, "states_at_the_fermi_level_per_eV_per_atom": 0.32, "mean_states_per_eV_per_atom_in_ranges_from_the_fermi_level": {"−1.5 to 0 eV": 0.31, "−0.3 to 0 eV": 0.31, "0 to 0.3 eV": 0.39, "0 to 1.5 eV": 0.8}, "shares_at_the_fermi_level_percent": {"Gd 5d": 29, "Pd 4d": 26, "Si 3p": 13, "Gd 4f": 2, "the rest": 31}, "states_at_the_fermi_level_per_eV_per_atom_of_its_element": {"Gd 5d": 0.43, "Gd 4f": 0.025, "Pd 4d": 0.12, "Si 3p": 0.36}}, "structure": {"cell": {"a": 5.709, "c": 16.902}, "sites": [["Gd", "6c", 0, 0, 0.2702], ["Pd", "18h", 0.164, 0.836, 0.5664], ["Si", "3a", 0, 0, 0]], "relaxed_in": "r²SCAN", "starting_structure": "a guess, made by putting other elements into another crystal's structure, and relaxing or resizing it with learned potentials"}, "ground_state": {"method": "r²SCAN", "program": "our DFT code", "energy_above_hull_meV_per_atom": 0, "magnetic_order": "ferromagnetic", "kind_of_order_is_decided_in_this_method": false}, "notes_on_the_results": {"notes": ["Within 1.5 eV of the Fermi level the density of states, per eV and atom and averaged over about 0.1 eV, is highest (6.01) at the upper end of that range. Within 1.5 eV of the Fermi level it is lowest (0.21) at −1.05 eV.", "The remaining notes are on the crystal's structure and ground state.", "The magnetic order is undecided, since the lowest states are too close to rank with confidence."]}, "run_times": {"this_property": ["Our DFT code, r²SCAN single point with density of states (9 atoms, 8×8×8 k-mesh, 14×14×14 k-mesh for the density of states, spin-polarised): 39 s on 16 vCPUs (AMD EPYC)."]}}